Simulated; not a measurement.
{"material": "Fm-3m HfO₂(111) on I4₁/amd NbBO₄(100)", "family": "junctions of semiconductors and insulators", "design": {"substrate": "NbBO4", "film": "HfO2 Fm-3m", "fit": 1}, "method": "One abrupt interface between two stoichiometric slabs in vacuum, at 0 K, with the film strained to the substrate. Indices are on the axes of each space group's standard setting. Each crystal was relaxed beforehand in r²SCAN+rVV10 in VASP. The learned potential PET-MAD ranked its faces and endings, and with D3 chose the arrangement, and but for magnetic metals and some other magnets set the film's thinning and inner displacements and each slab's far face, which DFT holds as they are. r²SCAN+rVV10 in our DFT code (PAW, 480 eV, dipole correction) relaxed up to 6 Å on each side of the interface, and the same atoms of each slab alone, for up to three pairs of endings. The values are those of the pair with the highest work of separation less the cost of its two cuts, which is the potential's less what the bare slabs gain in DFT. Band edges are those of the unstrained bulk crystals in HSE06, plus any spin–orbit shift from r²SCAN in VASP, lined up by the atoms' potentials in each slab's middle, and followed to the interface along any field there.", "check_against_measurements": {"summary": "The valence offsets were compared with published measurements on 103 pairs, whatever face was measured, and the conduction offsets on 40, many of them derived from measured gaps. They were 0.91 and 0.93 eV off (root mean square). Half of the valence offsets were within 0.38 eV, but 19 missed by over 1 eV, and the worst by 3.9 eV. Sorted afterwards, those with a face that is said to be made neutral by a partly filled plane, or with a warning of a field, did no better than predicting no change, and those with a gap of over 6 eV were about 1.2 eV off. The work and the dipole are unchecked. About a fifth of the library was added after this comparison: most of its magnets, ordered alloys and semimetals, every crystal of over 24 atoms, and those with Pr, Nd or a noble gas.", "properties": {"valence offset": {"bar": "missed, with a mean error in a change of 0.92 eV, against a bar of 0.35 and 1.76 for predicting no change", "least_change_taken_as_resolved": "0.95 eV"}, "conduction offset": {"bar": "missed, with a mean error in a change of 0.70 eV, against a bar of 0.35 and 1.42 for predicting no change", "least_change_taken_as_resolved": "0.95 eV"}}}, "known_limit": "Our DFT code often warns that a k-mesh, which is shifted off Γ, lacks the crystal's symmetry. For 107 bulk crystals with that warning, the HSE06 gaps were within 0.1 eV of VASP's. Its effect on the slabs is untested.", "warnings": ["Nothing tests how far the two crystals would react in time, or whether this interface could be grown. Other faces, endings or oxygen contents can give very different values."], "caution": "Some of these results are doubtful; see the notes after them.", "substrate": {"formula": "NbBO4", "space_group": "I4_1/amd", "lattice_lengths_A": [6.216, 6.216, 5.482], "face": "(100)", "cells_in_the_ending": 1, "outer_planes_before_relaxing": "O₂, Nb₂B₂O₄ at 1.1 Å, O₂ at 2.2 Å", "on_the_relaxed_bare_face": "each element's outermost atom lies at a depth of 0.0 Å for O, 1.0 Å for B and 1.1 Å for Nb", "hse06_gap_eV": 4.3, "r2scan_rvv10_gap_without_spin_orbit_coupling_eV": 3.18, "spin_orbit_coupling_included": true, "bare_ionisation_energy_eV": 8.84, "bare_electron_affinity_eV": 4.53}, "film": {"formula": "HfO2", "space_group": "Fm-3m", "lattice_lengths_A": [5.038, 5.038, 5.038], "face": "(111)", "cells_in_the_ending": 1, "outer_planes_before_relaxing": "O, Hf at 0.7 Å, O at 1.5 Å, O at 2.9 Å", "on_the_relaxed_bare_face": "each element's outermost atom lies at a depth of 0.0 Å for O and 0.9 Å for Hf", "note": "The lattice lengths are the unstrained crystal's, and the bare levels the strained film's.", "hse06_gap_eV": 5.43, "r2scan_rvv10_gap_without_spin_orbit_coupling_eV": 4.29, "spin_orbit_coupling_included": true, "bare_ionisation_energy_eV": 7.77, "bare_electron_affinity_eV": 2.34}, "fit": "6 cells of HfO₂(111) on 2 of NbBO₄(100), with [1-21] along [010], in 68.2 Å² and 270 atoms; the film is strained by +2.6% and +0.8% in the plane and −1.7% along its normal", "values": {"valence_offset_eV": 0.26, "conduction_offset_eV": 1.38, "work_of_separation_J_per_m2": 1.8, "shortest_distance_across_A": 1.89, "interface_dipole_eV": -0.81, "alignment": "staggered (type II), with the lower conduction edge in NbBO₄ and the higher valence edge in HfO₂"}, "standard_errors": {}, "definitions": {"valence_offset_eV": "The film's valence edge less the substrate's.", "conduction_offset_eV": "The film's conduction edge less the substrate's.", "work_of_separation_J_per_m2": "The energy to part the interface into two relaxed slabs, with the film still strained.", "shortest_distance_across_A": "The shortest distance between an atom of the substrate and one of the film.", "interface_dipole_eV": "How far joining raises the film's levels against the substrate's, from where a common vacuum level puts them."}, "search": ["the learned potential PET-MAD, with D3's dispersion, relaxed 32 placings, and has a work of separation of 1.69 J/m² for this one", "NbBO₄ ends, before relaxing and in one cell of its face, in O₂, Nb₂B₂O₄ at 1.1 Å, O₂ at 2.2 Å", "HfO₂ ends, before relaxing and in one cell of its face, in O, Hf at 0.7 Å, O at 1.5 Å, O at 2.9 Å"], "other_endings": [], "bonding": "shortest distance across 1.89 Å (O–Nb, the film's atom first); contacts within 1.17 times their covalent radii and 0.7 Å of both atoms' shortest: O–Nb 5.9 per nm² at 1.89–2.32 Å, Hf–O 5.9 per nm² at 2.14–2.20 Å", "structure": {"cell_A": [[0.0, 6.216, 0.0], [-10.964, 0.0, 0.0], [0.0, 0.0, 51.2]], "symbols": "O O Nb Nb B B O O O O O O O O Nb Nb B B O O O O O O O O Nb Nb B B O O O O O O O O Nb Nb B B O O O O O O O O Nb Nb B B O O O O O O O O Nb Nb B B O O O O O O O O Nb Nb B B O O O O O O O O Nb Nb B B O O O O O O O O Nb Nb B B O O O O O O O O Nb Nb B B O O O O O O O O Nb Nb B B O O O O O O O O Nb Nb B B O O O O O O O Hf O O Hf O O Hf O O Hf O O Hf O O Hf O O Hf O O Hf O O Hf O O Hf O O Hf O O Hf O O Hf O O Hf O O Hf O O Hf O O Hf O O Hf O O Hf O O Hf O O Hf O O Hf O O Hf O O Hf O O Hf O O Hf O O Hf O O Hf O O Hf O O Hf O O Hf O O Hf O O Hf O O Hf O O Hf O O Hf O O Hf O O Hf O O Hf O O Hf O O Hf O O Hf O", "substrate_atoms": 144, "positions_from_the_learned_potential_A": [[-1.08, 3.11, 6.76], [-0.29, 0.0, 6.76], [-4.2, 6.21, 7.88], [-2.65, 3.11, 7.88], [-5.5, 3.1, 7.72], [-1.35, 6.21, 7.72], [-4.49, 2.02, 7.7], [-2.36, 1.08, 7.71], [-4.49, 4.19, 7.7], [-2.36, 5.13, 7.7], [-0.47, 6.21, 8.98], [-0.9, 3.11, 8.98], [-3.71, 6.21, 9.84], [-3.14, 3.11, 9.84], [-1.36, 3.11, 10.96], [-5.49, 0.0, 10.96], [-2.75, 6.22, 10.96], [-4.11, 3.11, 10.96], [-1.79, 5.1, 10.97], [-5.06, 4.22, 10.97], [-1.79, 1.11, 10.96], [-5.06, 2.0, 10.96], [-3.15, 3.11, 12.07], [-3.7, 0.0, 12.07], [-0.96, 3.11, 12.95], [-0.41, 0.0, 12.95], [-4.11, 0.0, 14.06], [-2.74, 3.11, 14.06], [-5.48, 3.11, 14.06], [-1.37, 0.0, 14.06], [-4.52, 2.0, 14.06], [-2.33, 1.11, 14.06], [-4.52, 4.22, 14.06], [-2.33, 5.11, 14.06], [-0.41, 0.0, 15.18], [-0.96, 3.11, 15.18], [-3.7, 0.0, 16.06], [-3.15, 3.11, 16.06], [-1.37, 3.11, 17.17], [-5.48, 0.0, 17.17], [-2.74, 0.0, 17.17], [-4.11, 3.11, 17.17], [-1.78, 5.11, 17.17], [-5.07, 4.22, 17.17], [-1.78, 1.11, 17.17], [-5.07, 2.0, 17.17], [-3.15, 3.11, 18.28], [-3.7, 0.0, 18.28], [-0.96, 3.11, 19.17], [-0.41, 0.0, 19.17], [-4.13, 6.22, 20.32], [-2.75, 3.11, 20.29], [-5.5, 3.11, 20.29], [-1.37, 0.0, 20.27], [-4.54, 2.0, 20.3], [-2.34, 1.1, 20.29], [-4.53, 4.22, 20.29], [-2.33, 5.11, 20.31], [-0.38, 0.03, 21.36], [-0.96, 3.07, 21.36], [-3.71, 6.22, 22.35], [-3.17, 3.09, 22.31], [-1.38, 3.05, 23.34], [-5.44, 6.19, 23.46], [-2.69, 6.12, 23.41], [-4.17, 3.07, 23.4], [-1.7, 5.07, 23.2], [-5.11, 4.21, 23.34], [-1.78, 1.08, 23.37], [-5.15, 1.98, 23.29], [-3.44, 2.96, 24.62], [-3.35, 5.91, 24.64], [-6.57, 3.11, 6.76], [-5.77, 0.0, 6.76], [-9.68, 6.21, 7.88], [-8.14, 3.11, 7.88], [-0.02, 3.1, 7.72], [-6.83, 6.21, 7.72], [-9.97, 2.02, 7.7], [-7.84, 1.08, 7.71], [-9.98, 4.19, 7.7], [-7.84, 5.13, 7.7], [-5.95, 6.21, 8.98], [-6.39, 3.11, 8.98], [-9.2, 6.21, 9.84], [-8.62, 3.11, 9.84], [-6.84, 3.11, 10.96], [-0.01, 0.0, 10.96], [-8.23, 6.22, 10.96], [-9.59, 3.11, 10.96], [-7.28, 5.1, 10.97], [-10.54, 4.22, 10.97], [-7.28, 1.11, 10.96], [-10.54, 2.0, 10.96], [-8.64, 3.11, 12.07], [-9.18, 0.0, 12.07], [-6.44, 3.11, 12.95], [-5.89, 0.0, 12.95], [-9.59, 0.0, 14.06], [-8.22, 3.11, 14.06], [0.0, 3.11, 14.06], [-6.85, 0.0, 14.06], [-10.01, 2.0, 14.06], [-7.81, 1.11, 14.06], [-10.01, 4.22, 14.06], [-7.81, 5.11, 14.06], [-5.89, 0.0, 15.18], [-6.44, 3.11, 15.18], [-9.18, 0.0, 16.06], [-8.64, 3.11, 16.06], [-6.85, 3.11, 17.17], [0.0, 0.0, 17.17], [-8.22, 0.0, 17.17], [-9.59, 3.11, 17.17], [-7.26, 5.11, 17.17], [-10.55, 4.22, 17.17], [-7.26, 1.11, 17.17], [-10.55, 2.0, 17.17], [-8.64, 3.11, 18.28], [-9.18, 0.0, 18.28], [-6.44, 3.11, 19.17], [-5.89, 0.0, 19.17], [-9.58, 0.0, 20.28], [-8.22, 3.11, 20.29], [-10.96, 3.1, 20.27], [-6.84, 0.0, 20.29], [-9.99, 2.0, 20.27], [-7.8, 1.11, 20.27], [-10.01, 4.22, 20.29], [-7.81, 5.11, 20.27], [-5.91, 6.21, 21.4], [-6.47, 3.12, 21.39], [-9.15, 6.21, 22.27], [-8.62, 3.07, 22.31], [-6.9, 3.08, 23.42], [-10.96, 6.17, 23.33], [-8.27, 6.18, 23.45], [-9.59, 3.06, 23.42], [-7.28, 5.1, 23.52], [-10.51, 4.18, 23.27], [-7.32, 1.09, 23.49], [-10.55, 1.95, 23.38], [-8.7, 3.02, 24.59], [-9.32, 6.08, 24.49], [-9.87, 1.29, 44.44], [-9.88, 5.48, 43.68], [-0.73, 0.27, 42.97], [-9.87, 5.48, 41.57], [-0.74, 0.29, 40.85], [-9.87, 1.33, 40.15], [-0.73, 0.32, 38.68], [-9.87, 1.35, 37.98], [-9.87, 5.49, 37.29], [-9.87, 1.36, 35.83], [-9.87, 5.5, 35.13], [-0.73, 0.31, 34.43], [-9.87, 5.5, 32.97], [-0.73, 0.32, 32.27], [-9.87, 1.35, 31.57], [-0.73, 0.25, 30.14], [-9.86, 1.42, 29.46], [-9.7, 5.77, 28.66], [-9.98, 1.64, 27.05], [-9.83, 5.78, 26.57], [-0.66, 0.2, 25.6], [-2.56, 1.29, 44.44], [-2.57, 5.48, 43.68], [-4.39, 0.27, 42.97], [-2.56, 5.48, 41.57], [-4.39, 0.29, 40.85], [-2.56, 1.33, 40.15], [-4.39, 0.32, 38.68], [-2.56, 1.35, 37.98], [-2.56, 5.49, 37.29], [-2.56, 1.36, 35.83], [-2.56, 5.5, 35.13], [-4.39, 0.31, 34.43], [-2.56, 5.5, 32.97], [-4.39, 0.32, 32.27], [-2.56, 1.35, 31.57], [-4.43, 0.24, 30.08], [-2.62, 1.29, 29.45], [-2.52, 5.54, 28.62], [-2.77, 1.08, 26.95], [-2.33, 5.32, 26.41], [-5.6, 0.28, 25.3], [-0.73, 4.4, 44.44], [-0.74, 2.37, 43.68], [-2.56, 3.37, 42.97], [-0.73, 2.37, 41.57], [-2.56, 3.4, 40.85], [-0.73, 4.44, 40.15], [-2.56, 3.43, 38.68], [-0.73, 4.46, 37.98], [-0.73, 2.39, 37.29], [-0.73, 4.47, 35.83], [-0.73, 2.39, 35.13], [-2.56, 3.42, 34.43], [-0.73, 2.4, 32.97], [-2.56, 3.43, 32.27], [-0.73, 4.46, 31.57], [-2.54, 3.52, 30.13], [-0.79, 4.49, 29.41], [-0.83, 2.25, 28.76], [-0.39, 4.48, 27.32], [-0.98, 2.22, 26.68], [-2.57, 3.43, 27.09], [-6.21, 1.29, 44.44], [-6.22, 5.48, 43.68], [-8.04, 0.27, 42.97], [-6.22, 5.48, 41.57], [-8.05, 0.29, 40.85], [-6.22, 1.33, 40.15], [-8.04, 0.32, 38.68], [-6.22, 1.35, 37.98], [-6.22, 5.49, 37.29], [-6.22, 1.36, 35.83], [-6.22, 5.5, 35.13], [-8.04, 0.31, 34.43], [-6.22, 5.5, 32.97], [-8.04, 0.32, 32.27], [-6.22, 1.35, 31.57], [-8.0, 0.33, 30.2], [-6.24, 1.4, 29.39], [-6.4, 5.59, 28.56], [-6.09, 1.87, 27.37], [-6.46, 5.21, 26.54], [-7.94, 0.36, 26.43], [-4.39, 4.4, 44.44], [-4.39, 2.37, 43.68], [-6.22, 3.37, 42.97], [-4.39, 2.37, 41.57], [-6.22, 3.4, 40.85], [-4.39, 4.44, 40.15], [-6.22, 3.43, 38.68], [-4.39, 4.46, 37.98], [-4.39, 2.39, 37.29], [-4.39, 4.47, 35.83], [-4.39, 2.39, 35.13], [-6.22, 3.42, 34.43], [-4.39, 2.4, 32.97], [-6.22, 3.43, 32.27], [-4.39, 4.46, 31.57], [-6.21, 3.51, 30.04], [-4.32, 4.43, 29.38], [-4.27, 2.37, 28.8], [-4.61, 4.54, 27.15], [-4.32, 2.54, 26.52], [-6.35, 3.35, 25.44], [-8.04, 4.4, 44.44], [-8.05, 2.37, 43.68], [-9.87, 3.37, 42.97], [-8.04, 2.37, 41.57], [-9.87, 3.4, 40.85], [-8.04, 4.44, 40.15], [-9.87, 3.43, 38.68], [-8.04, 4.46, 37.98], [-8.04, 2.39, 37.29], [-8.04, 4.47, 35.83], [-8.04, 2.39, 35.13], [-9.87, 3.42, 34.43], [-8.04, 2.4, 32.97], [-9.87, 3.43, 32.27], [-8.04, 4.46, 31.57], [-9.91, 3.54, 30.05], [-8.08, 4.54, 29.43], [-8.1, 2.33, 28.75], [-8.31, 4.28, 27.14], [-7.95, 2.33, 26.56], [-0.94, 3.43, 25.13]], "relaxed_positions_A": [[-1.08, 3.11, 6.76], [-0.29, 0.0, 6.76], [-4.2, 6.21, 7.88], [-2.65, 3.11, 7.88], [-5.5, 3.1, 7.72], [-1.35, 6.21, 7.72], [-4.49, 2.02, 7.7], [-2.36, 1.08, 7.71], [-4.49, 4.19, 7.7], [-2.36, 5.13, 7.7], [-0.47, 6.21, 8.98], [-0.9, 3.11, 8.98], [-3.71, 6.21, 9.84], [-3.14, 3.11, 9.84], [-1.36, 3.11, 10.96], [-5.49, 0.0, 10.96], [-2.75, 6.22, 10.96], [-4.11, 3.11, 10.96], [-1.79, 5.1, 10.97], [-5.06, 4.22, 10.97], [-1.79, 1.11, 10.96], [-5.06, 2.0, 10.96], [-3.15, 3.11, 12.07], [-3.7, 0.0, 12.07], [-0.96, 3.11, 12.95], [-0.41, 0.0, 12.95], [-4.11, 0.0, 14.06], [-2.74, 3.11, 14.06], [-5.48, 3.11, 14.06], [-1.37, 0.0, 14.06], [-4.52, 2.0, 14.06], [-2.33, 1.11, 14.06], [-4.52, 4.22, 14.06], [-2.33, 5.11, 14.06], [-0.41, 0.0, 15.18], [-0.96, 3.11, 15.18], [-3.7, 0.0, 16.06], [-3.15, 3.11, 16.06], [-1.37, 3.11, 17.17], [-5.48, 0.0, 17.17], [-2.74, 0.0, 17.17], [-4.11, 3.11, 17.17], [-1.78, 5.11, 17.17], [-5.07, 4.22, 17.17], [-1.78, 1.11, 17.17], [-5.07, 2.0, 17.17], [-3.15, 3.11, 18.28], [-3.7, 0.0, 18.28], [-0.96, 3.11, 19.17], [-0.41, 0.0, 19.17], [-4.13, 6.21, 20.3], [-2.75, 3.1, 20.28], [-5.49, 3.11, 20.29], [-1.37, 0.0, 20.27], [-4.53, 2.0, 20.29], [-2.34, 1.11, 20.29], [-4.52, 4.22, 20.29], [-2.33, 5.1, 20.3], [-0.38, 0.03, 21.37], [-0.95, 3.08, 21.36], [-3.7, 6.22, 22.31], [-3.17, 3.09, 22.31], [-1.39, 3.05, 23.32], [-5.41, 6.19, 23.47], [-2.7, 6.12, 23.37], [-4.17, 3.07, 23.39], [-1.72, 5.06, 23.21], [-5.11, 4.2, 23.33], [-1.79, 1.08, 23.39], [-5.13, 1.97, 23.29], [-3.45, 2.99, 24.63], [-3.44, 5.91, 24.56], [-6.57, 3.11, 6.76], [-5.77, 0.0, 6.76], [-9.68, 6.21, 7.88], [-8.14, 3.11, 7.88], [-0.02, 3.1, 7.72], [-6.83, 6.21, 7.72], [-9.97, 2.02, 7.7], [-7.84, 1.08, 7.71], [-9.98, 4.19, 7.7], [-7.84, 5.13, 7.7], [-5.95, 6.21, 8.98], [-6.39, 3.11, 8.98], [-9.2, 6.21, 9.84], [-8.62, 3.11, 9.84], [-6.84, 3.11, 10.96], [-0.01, 0.0, 10.96], [-8.23, 6.22, 10.96], [-9.59, 3.11, 10.96], [-7.28, 5.1, 10.97], [-10.54, 4.22, 10.97], [-7.28, 1.11, 10.96], [-10.54, 2.0, 10.96], [-8.64, 3.11, 12.07], [-9.18, 0.0, 12.07], [-6.44, 3.11, 12.95], [-5.89, 0.0, 12.95], [-9.59, 0.0, 14.06], [-8.22, 3.11, 14.06], [0.0, 3.11, 14.06], [-6.85, 0.0, 14.06], [-10.01, 2.0, 14.06], [-7.81, 1.11, 14.06], [-10.01, 4.22, 14.06], [-7.81, 5.11, 14.06], [-5.89, 0.0, 15.18], [-6.44, 3.11, 15.18], [-9.18, 0.0, 16.06], [-8.64, 3.11, 16.06], [-6.85, 3.11, 17.17], [0.0, 0.0, 17.17], [-8.22, 0.0, 17.17], [-9.59, 3.11, 17.17], [-7.26, 5.11, 17.17], [-10.55, 4.22, 17.17], [-7.26, 1.11, 17.17], [-10.55, 2.0, 17.17], [-8.64, 3.11, 18.28], [-9.18, 0.0, 18.28], [-6.44, 3.11, 19.17], [-5.89, 0.0, 19.17], [-9.58, 0.0, 20.28], [-8.22, 3.11, 20.28], [-10.96, 3.11, 20.26], [-6.84, 0.0, 20.3], [-9.99, 2.0, 20.27], [-7.81, 1.11, 20.28], [-10.0, 4.22, 20.29], [-7.81, 5.11, 20.27], [-5.91, 6.2, 21.41], [-6.46, 3.13, 21.39], [-9.14, 6.19, 22.29], [-8.62, 3.08, 22.31], [-6.9, 3.06, 23.4], [-10.96, 6.16, 23.34], [-8.26, 6.17, 23.47], [-9.6, 3.05, 23.42], [-7.26, 5.1, 23.59], [-10.53, 4.18, 23.3], [-7.31, 1.08, 23.5], [-10.56, 1.94, 23.39], [-8.71, 3.0, 24.59], [-9.31, 6.09, 24.51], [-9.89, 1.14, 44.39], [-9.9, 5.33, 43.62], [-0.76, 0.12, 42.92], [-9.89, 5.33, 41.52], [-0.76, 0.14, 40.8], [-9.89, 1.18, 40.1], [-0.76, 0.17, 38.63], [-9.89, 1.21, 37.93], [-9.89, 5.35, 37.23], [-9.89, 1.21, 35.77], [-9.89, 5.35, 35.07], [-0.76, 0.16, 34.37], [-9.89, 5.35, 32.91], [-0.76, 0.17, 32.21], [-9.89, 1.2, 31.51], [-0.77, 0.1, 30.1], [-9.89, 1.29, 29.39], [-9.75, 5.63, 28.62], [-10.01, 1.51, 27.0], [-9.85, 5.63, 26.54], [-0.68, 0.06, 25.55], [-2.58, 1.14, 44.39], [-2.59, 5.33, 43.62], [-4.41, 0.12, 42.92], [-2.58, 5.33, 41.52], [-4.41, 0.14, 40.8], [-2.58, 1.18, 40.1], [-4.41, 0.17, 38.63], [-2.58, 1.21, 37.93], [-2.59, 5.35, 37.23], [-2.59, 1.21, 35.77], [-2.58, 5.35, 35.07], [-4.41, 0.16, 34.37], [-2.59, 5.35, 32.91], [-4.41, 0.17, 32.21], [-2.59, 1.2, 31.51], [-4.44, 0.1, 30.03], [-2.64, 1.15, 29.38], [-2.55, 5.39, 28.55], [-2.8, 0.91, 26.88], [-2.4, 5.12, 26.33], [-5.61, 0.28, 25.35], [-0.75, 4.25, 44.39], [-0.76, 2.23, 43.62], [-2.58, 3.22, 42.92], [-0.76, 2.22, 41.52], [-2.59, 3.25, 40.8], [-0.76, 4.29, 40.1], [-2.59, 3.28, 38.63], [-0.76, 4.31, 37.93], [-0.76, 2.24, 37.23], [-0.76, 4.32, 35.77], [-0.76, 2.24, 35.07], [-2.59, 3.27, 34.37], [-0.76, 2.25, 32.91], [-2.58, 3.28, 32.21], [-0.76, 4.31, 31.51], [-2.56, 3.37, 30.07], [-0.82, 4.34, 29.34], [-0.84, 2.09, 28.7], [-0.41, 4.35, 27.29], [-1.01, 2.07, 26.62], [-2.6, 3.25, 27.11], [-6.24, 1.14, 44.39], [-6.24, 5.33, 43.62], [-8.07, 0.12, 42.92], [-6.24, 5.33, 41.52], [-8.07, 0.14, 40.8], [-6.24, 1.18, 40.1], [-8.07, 0.17, 38.63], [-6.24, 1.21, 37.93], [-6.24, 5.35, 37.23], [-6.24, 1.21, 35.77], [-6.24, 5.35, 35.07], [-8.07, 0.16, 34.37], [-6.24, 5.35, 32.91], [-8.07, 0.17, 32.21], [-6.24, 1.2, 31.51], [-8.01, 0.17, 30.14], [-6.27, 1.25, 29.33], [-6.36, 5.44, 28.5], [-6.14, 1.85, 27.36], [-6.46, 5.09, 26.47], [-7.95, 0.22, 26.52], [-4.41, 4.25, 44.39], [-4.42, 2.23, 43.62], [-6.24, 3.22, 42.92], [-4.41, 2.22, 41.52], [-6.24, 3.25, 40.8], [-4.41, 4.29, 40.1], [-6.24, 3.28, 38.63], [-4.41, 4.31, 37.93], [-4.41, 2.24, 37.23], [-4.41, 4.32, 35.77], [-4.41, 2.24, 35.07], [-6.24, 3.27, 34.37], [-4.41, 2.25, 32.91], [-6.24, 3.28, 32.21], [-4.41, 4.31, 31.51], [-6.24, 3.37, 29.99], [-4.35, 4.29, 29.31], [-4.3, 2.22, 28.76], [-4.58, 4.43, 27.04], [-4.35, 2.36, 26.46], [-6.36, 3.24, 25.4], [-8.06, 4.25, 44.39], [-8.07, 2.23, 43.62], [-9.89, 3.22, 42.92], [-8.07, 2.22, 41.52], [-9.9, 3.25, 40.8], [-8.07, 4.29, 40.1], [-9.89, 3.28, 38.63], [-8.07, 4.31, 37.93], [-8.07, 2.24, 37.23], [-8.07, 4.32, 35.77], [-8.07, 2.24, 35.07], [-9.89, 3.27, 34.37], [-8.07, 2.25, 32.91], [-9.89, 3.28, 32.21], [-8.07, 4.31, 31.51], [-9.94, 3.4, 30.0], [-8.09, 4.39, 29.36], [-8.14, 2.18, 28.73], [-8.31, 4.13, 27.13], [-7.99, 2.2, 26.49], [-0.98, 3.37, 25.14]], "largest_force_eV_per_A": 0.07}, "notes_on_the_results": {"warnings": ["The joined cell has rearranged, moving an atom of O in HfO₂ by 2.2 Å, and another search could end elsewhere."]}, "run_times": ["structure search with the learned potential PET-MAD and D3 (270 atoms): 1,656 s on 16 vCPUs (AMD EPYC).", "r²SCAN+rVV10 potentials and edges of a bulk crystal in our DFT code, 2 runs (3 to 12 atoms): 6 to 7 s each on 16 vCPUs (AMD EPYC, Intel Xeon).", "HSE06 band edges of a bulk crystal in our DFT code, 2 runs (3 to 12 atoms): 8 to 11 s each on 16 vCPUs (AMD EPYC, Intel Xeon).", "r²SCAN+rVV10 relaxation of a slab in our DFT code, 3 runs (126 to 270 atoms): 92 to 2,740 s each on 16 vCPUs (AMD EPYC).", "r²SCAN+rVV10 single point of a slab in our DFT code, 3 runs (126 to 270 atoms): 39 to 287 s each on 16 vCPUs (AMD EPYC)."]}